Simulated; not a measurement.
{"formula": "La6Ge2RuS14", "space_group": "P3", "property": "elastic stiffness", "method": {"name": "r²SCAN, from the stresses under strains of about 1% with the atoms relaxed, at 0 K", "program": "dft", "known_error": "In our tests of r²SCAN on semiconductors and insulators without moments, the bulk modulus was typically 6% from the measured one (167 crystals), and the shear modulus 4%, mostly too high (57)."}, "notes": ["The constants are the independent ones, in Voigt's notation, with x along a and y in the plane of a and b.", "The first three moduli are a polycrystal's, as Hill's means of Reuss's and Voigt's bounds, and they give the sound speeds and the Debye temperature. The hydrostatic bulk modulus is a single crystal's, in the limit of zero pressure. The minimum conductivity is Cahill's estimate of what vibrations alone would carry in the same solid fully disordered, at high temperature, and isn't the crystal's.", "An elastically stable crystal can still have unstable vibrations.", "The remaining notes are on the crystal's structure and ground state.", "The gap in r²SCAN is typically 20 to 30% too narrow, by our tests."], "structure": {"cell": {"a": 10.315, "c": 5.864}, "sites": [["La", "3d", 0.0202, 0.4605, 0], ["La", "3d", 0.3117, 0.2078, 0.4952], ["Ge", "1a", 0, 0, 0.9176], ["Ge", "1b", "1/3", "2/3", 0.4128], ["Ru", "1c", "2/3", "1/3", 0.265], ["S", "1a", 0, 0, 0.289], ["S", "1b", "1/3", "2/3", 0.7844], ["S", "3d", 0.0799, 0.2266, 0.7713], ["S", "3d", 0.1902, 0.7502, 0.2666], ["S", "3d", 0.432, 0.2476, 0.0355], ["S", "3d", 0.513, 0.098, 0.4875]], "relaxed_in": "r²SCAN", "starting_structure": "a guess, made by putting other elements into another crystal's structure, and relaxing or resizing it with learned potentials"}, "values": {"bulk_modulus_GPa": 62.3, "shear_modulus_GPa": 33.2, "young_modulus_GPa": 84.7, "poisson_ratio": 0.27, "elastically_stable": true, "elastic_constants_GPa": {"C11": 111, "C12": 38.9, "C13": 43.8, "C33": 88.4, "C44": 35.5, "C14": -0.5, "C15": -0.4}, "density_g_per_cm3": 4.7, "hydrostatic_bulk_modulus_GPa": 62.1, "bulk_modulus_bounds_GPa": [62.1, 62.5], "shear_modulus_bounds_GPa": [32.9, 33.6], "universal_anisotropy_index": 0.11, "bulk_over_shear_modulus": 1.87, "young_moduli_along_x_y_z_GPa": [85.7, 85.7, 62.8], "linear_compressibilities_along_x_y_z_per_TPa": [4.75, 4.75, 6.6], "longitudinal_sound_speed_km_per_s": 4.76, "transverse_sound_speed_km_per_s": 2.66, "mean_sound_speed_km_per_s": 2.96, "debye_temperature_K": 308, "minimum_lattice_thermal_conductivity_W_per_m_K": 0.68}, "ground_state": {"method": "r²SCAN", "program": "dft", "energy_above_hull_meV_per_atom": 0, "magnetic_order": "none"}, "run_times": {"this_property": ["r²SCAN relaxation in a fixed cell for the elastic constants, 5 runs (23 atoms, 36 k-points): from 25 s (4 steps) to 1.7 min (5 steps) on 16 vCPUs (AMD EPYC), summing to 5.8 min."]}}